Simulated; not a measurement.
{"series": "Wet etching by OH⁻, with 3 further water molecules: Si–SiH₃, with H or F on the centre", "what_changes": "the number of F groups on the centre", "about": "These values are gathered from the members' own records, and the series may have further members that aren't given here. A pair of members is compared in the methods that have both. The methods disagree on it if two put it in opposite orders, each by more than any stated margin, and it's otherwise too close to tell if one is within that margin. Signs are counted likewise. A percentage is null where the mean size is within the margin. Agreement between methods doesn't show that they're right.", "quantities": [{"quantity": "the free-energy barrier at 25 °C, in kJ/mol, as the largest rise from the separate reactants, their complex or an intermediate", "methods_and_checks": ["Each cluster is a free molecule, whose name gives the bond that breaks after a dash, or as atoms 1 and 2 of its SMILES, and one step's rate isn't a film's etch rate. The functionals' values are def2-TZVPD single points by PySCF 2.15.1, in SMD water unless another continuum is named, on B3LYP-D4's structures, which a learned potential proposed, and with B3LYP-D4's vibrations. Any CCSD(T) is Psi4 1.11's DLPNO, with MP2's correction to the basis limit and ωB97M-V's solvation. The separate reactants are the cluster alone, and the etchant with its waters, each at 1 mol/L but for water, which is pure. Every method's barrier is along the path whose top is the lowest found by ωB97M-V, though it may start from a minimum beside that path, and every method's highest free energy is on that same path, which needn't be the lowest by the other methods. These calculations missed their check against measurements. ωB97M-V's barriers are 13 kJ/mol (17%) off on average for molecules in water, and order 49 of 53 clearly different pairs rightly, but its differences are about as far off as the measured ones are large. Against films' etch rates it's 27 kJ/mol (30%) off for Si, Ge and their compounds, and 44 (54%) too low for metals' oxides. It orders only 24 of 35 clear pairs of films rightly, and wrongly makes nitride faster than silica in dilute HF, and Ge slower than Si in H₂O₂.", "Water's own path also runs in such a bath, so a barrier above water's doesn't mean that this etchant slows the step."], "members": [{"member": "SiH₃–SiH₃", "note": "Associative.", "ωB97M-V": 50.4, "PBE0-D3(BJ)": 53.5, "r²SCAN-D4": 49.5, "LC-ωPBE-D3(BJ)": 57.0, "CCSD(T)": 56.0, "ωB97M-V in C-PCM": 43.5}, {"member": "SiH₂F–SiH₃", "note": "Associative. Its record lists a doubt.", "ωB97M-V": 31.7, "PBE0-D3(BJ)": 32.5, "r²SCAN-D4": 30.8, "LC-ωPBE-D3(BJ)": 32.8, "CCSD(T)": 34.2, "ωB97M-V in C-PCM": 35.9}, {"member": "SiHF₂–SiH₃", "note": "Associative.", "ωB97M-V": 46.4, "PBE0-D3(BJ)": 45.0, "r²SCAN-D4": 42.5, "LC-ωPBE-D3(BJ)": 62.8, "CCSD(T)": 48.7, "ωB97M-V in C-PCM": 40.8}, {"member": "SiF₃–SiH₃", "note": "Associative.", "ωB97M-V": 72.4, "PBE0-D3(BJ)": 71.6, "r²SCAN-D4": 68.3, "LC-ωPBE-D3(BJ)": 91.6, "CCSD(T)": 76.0, "ωB97M-V in C-PCM": 67.6}], "agreement": {"margin": 4.0, "all methods": {"on_each_member's_sign": {"agree": 4, "disagree": 0}, "on_each_pair's_order": {"agree": 5, "disagree": 1}}, "PBE0-D3(BJ) against ωB97M-V": {"on_each_member's_sign": {"agree": 4, "disagree": 0}, "on_each_pair's_order": {"agree": 5, "disagree": 0, "too_close_to_tell": 1}, "mean_difference": 0.425, "mean_absolute_difference_as_percent_of_the_mean_size": 3.0, "mean_absolute_difference_in_changes_between_members_as_percent_of_their_mean_size": 12.0}, "r²SCAN-D4 against ωB97M-V": {"on_each_member's_sign": {"agree": 4, "disagree": 0}, "on_each_pair's_order": {"agree": 5, "disagree": 0, "too_close_to_tell": 1}, "mean_difference": -2.45, "mean_absolute_difference_as_percent_of_the_mean_size": 4.9, "mean_absolute_difference_in_changes_between_members_as_percent_of_their_mean_size": 10.0}, "LC-ωPBE-D3(BJ) against ωB97M-V": {"on_each_member's_sign": {"agree": 4, "disagree": 0}, "on_each_pair's_order": {"agree": 5, "disagree": 0, "too_close_to_tell": 1}, "mean_difference": 10.8, "mean_absolute_difference_as_percent_of_the_mean_size": 21.6, "mean_absolute_difference_in_changes_between_members_as_percent_of_their_mean_size": 50.8}, "CCSD(T) against ωB97M-V": {"on_each_member's_sign": {"agree": 4, "disagree": 0}, "on_each_pair's_order": {"agree": 5, "disagree": 0, "too_close_to_tell": 1}, "mean_difference": 3.5, "mean_absolute_difference_as_percent_of_the_mean_size": 7.0, "mean_absolute_difference_in_changes_between_members_as_percent_of_their_mean_size": 8.7}, "ωB97M-V in C-PCM against ωB97M-V": {"on_each_member's_sign": {"agree": 4, "disagree": 0}, "on_each_pair's_order": {"agree": 5, "disagree": 0, "too_close_to_tell": 1}, "mean_difference": -3.28, "mean_absolute_difference_as_percent_of_the_mean_size": 10.7, "mean_absolute_difference_in_changes_between_members_as_percent_of_their_mean_size": 27.0}}}, {"quantity": "the path's highest free energy above the separate reactants at 25 °C, in kJ/mol", "methods_and_checks": ["Each cluster is a free molecule, whose name gives the bond that breaks after a dash, or as atoms 1 and 2 of its SMILES, and one step's rate isn't a film's etch rate. The functionals' values are def2-TZVPD single points by PySCF 2.15.1, in SMD water unless another continuum is named, on B3LYP-D4's structures, which a learned potential proposed, and with B3LYP-D4's vibrations. Any CCSD(T) is Psi4 1.11's DLPNO, with MP2's correction to the basis limit and ωB97M-V's solvation. The separate reactants are the cluster alone, and the etchant with its waters, each at 1 mol/L but for water, which is pure. Every method's barrier is along the path whose top is the lowest found by ωB97M-V, though it may start from a minimum beside that path, and every method's highest free energy is on that same path, which needn't be the lowest by the other methods. These calculations missed their check against measurements. ωB97M-V's barriers are 13 kJ/mol (17%) off on average for molecules in water, and order 49 of 53 clearly different pairs rightly, but its differences are about as far off as the measured ones are large. Against films' etch rates it's 27 kJ/mol (30%) off for Si, Ge and their compounds, and 44 (54%) too low for metals' oxides. It orders only 24 of 35 clear pairs of films rightly, and wrongly makes nitride faster than silica in dilute HF, and Ge slower than Si in H₂O₂.", "Water's own path also runs in such a bath, so a barrier above water's doesn't mean that this etchant slows the step."], "members": [{"member": "SiH₃–SiH₃", "ωB97M-V": 50.4, "PBE0-D3(BJ)": 53.5, "r²SCAN-D4": 49.5, "LC-ωPBE-D3(BJ)": 57.0, "CCSD(T)": 56.0, "ωB97M-V in C-PCM": 43.5}, {"member": "SiH₂F–SiH₃", "ωB97M-V": 31.7, "PBE0-D3(BJ)": 32.5, "r²SCAN-D4": 30.8, "LC-ωPBE-D3(BJ)": 32.8, "CCSD(T)": 34.2, "ωB97M-V in C-PCM": 35.9}, {"member": "SiHF₂–SiH₃", "ωB97M-V": 33.5, "PBE0-D3(BJ)": 36.1, "r²SCAN-D4": 32.3, "LC-ωPBE-D3(BJ)": 37.0, "CCSD(T)": 36.7, "ωB97M-V in C-PCM": 36.4}, {"member": "SiF₃–SiH₃", "ωB97M-V": 41.1, "PBE0-D3(BJ)": 43.8, "r²SCAN-D4": 37.4, "LC-ωPBE-D3(BJ)": 45.7, "CCSD(T)": 45.8, "ωB97M-V in C-PCM": 44.5}], "agreement": {"margin": 4.0, "all methods": {"on_each_member's_sign": {"agree": 4, "disagree": 0}, "on_each_pair's_order": {"agree": 4, "disagree": 0, "too_close_to_tell": 2}}, "PBE0-D3(BJ) against ωB97M-V": {"on_each_member's_sign": {"agree": 4, "disagree": 0}, "on_each_pair's_order": {"agree": 5, "disagree": 0, "too_close_to_tell": 1}, "mean_difference": 2.3, "mean_absolute_difference_as_percent_of_the_mean_size": 5.9, "mean_absolute_difference_in_changes_between_members_as_percent_of_their_mean_size": 11.0}, "r²SCAN-D4 against ωB97M-V": {"on_each_member's_sign": {"agree": 4, "disagree": 0}, "on_each_pair's_order": {"agree": 5, "disagree": 0, "too_close_to_tell": 1}, "mean_difference": -1.68, "mean_absolute_difference_as_percent_of_the_mean_size": 4.3, "mean_absolute_difference_in_changes_between_members_as_percent_of_their_mean_size": 13.7}, "LC-ωPBE-D3(BJ) against ωB97M-V": {"on_each_member's_sign": {"agree": 4, "disagree": 0}, "on_each_pair's_order": {"agree": 5, "disagree": 0, "too_close_to_tell": 1}, "mean_difference": 3.95, "mean_absolute_difference_as_percent_of_the_mean_size": 10.1, "mean_absolute_difference_in_changes_between_members_as_percent_of_their_mean_size": 27.6}, "CCSD(T) against ωB97M-V": {"on_each_member's_sign": {"agree": 4, "disagree": 0}, "on_each_pair's_order": {"agree": 5, "disagree": 0, "too_close_to_tell": 1}, "mean_difference": 4.0, "mean_absolute_difference_as_percent_of_the_mean_size": 10.2, "mean_absolute_difference_in_changes_between_members_as_percent_of_their_mean_size": 17.0}, "ωB97M-V in C-PCM against ωB97M-V": {"on_each_member's_sign": {"agree": 4, "disagree": 0}, "on_each_pair's_order": {"agree": 4, "disagree": 0, "too_close_to_tell": 2}, "mean_difference": 0.9, "mean_absolute_difference_as_percent_of_the_mean_size": 11.1, "mean_absolute_difference_in_changes_between_members_as_percent_of_their_mean_size": 53.1}}}]}